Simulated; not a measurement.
{"property": "nucleation of a metal on a surface: a small cluster, flat against heaped", "metal": "Ti", "atoms": 6, "substrate": "monolayer h-BN", "series": ["Ti clusters on monolayer h-BN, by the number of atoms", "Clusters of 6 atoms on monolayer h-BN, by the metal", "Clusters of 6 Ti atoms, by the substrate"], "slab": "It's one free-standing layer. Its cell has 50 atoms.", "method": "Plane-wave PAW DFT, with a dipole correction, a 2×2 k-mesh and 0.03 eV of Gaussian smearing, from which the energies are extrapolated to none. r²SCAN+rVV10 (cutoff 510 eV) chose the structures. PBEsol (510 eV) and rev-vdW-DF2 (510 eV) relaxed those again wherever they give a value, with no wider search. Each of these has its own lattice constant. HSE06+D3(BJ) (510 eV) gives single points on r²SCAN+rVV10's structures. In the DFT code each final energy had a search for lower electronic states with collinear spins, which doesn't try every magnetic order. There is no spin–orbit, zero-point or thermal term, and no vibrations were calculated. The free atom is in each method's lowest state, which needn't be the real atom's.", "search": "The learned potentials PET-MAD-S v1.6.0 and PET-OMat-S v1.0.0 (with D3) and a third one relaxed 510 random, grown and altered starts, and any that split or came within 4.3 Å of its periodic image was dropped. r²SCAN+rVV10 at 450 eV on a 1×1 k-mesh shifted off Γ began to relax 23 of their low structures, and went on with 7, of which 4 had the full settings. A potential also chose some of the relaxations' steps, but every structure here ends on DFT's own forces (at most 0.06 eV/Å, or 0.08 in the other relaxed methods).", "definitions": "A cluster is heaped if an atom sits on top of others, or stands over 1.2 Å above one and clearly further from the slab, so an upright one counts. Any other is called flat, and can be tilted, puckered or even three-dimensional. Either may be a saddle. One under which a bond of the slab has parted counts apart, as reacted. Reactions, alloying and defects weren't searched for. But for their difference, the energies are of the lower of flat and heaped, and a positive binding is a gain.", "known_errors": "This method missed our own marks against measurements. In r²SCAN+rVV10, dimers' binding on metals had a median error of 47% (0.09 eV; always guessing the measured median gives 34%), too strong in 6 of 14, with the right sign in 10 of 11 changes over 0.1 eV. Lone atoms' binding, nearly all on metals, had a median error of 26% (0.53 eV; always guessing the measured median gives 15%), too strong in 21 of 26, with the right sign in 48 of 62 changes over 0.1 eV. Whether the flat cluster of six is the lower gave the observed wetting in 50 of 59 pairs, and wrongly said 'wets' in 9 and 'does not wet' in 0, while guessing that metals alone are wetted gets 50. No nitride, silica or passivated face was among these. A search of twice the effort from another seed, on 25 random pairs of this sort, ended over 0.1 eV lower for 8 of 129 structures and as much higher for 1 (by at most 1.2 eV, or 11% of that one's binding against free atoms). It found 6 forms that the first hadn't, and missed 3. With a denser mesh (and a metal one layer thicker) or a wider sheet, the binding per atom of 12 clusters of four against free atoms moved by at most 0.09 eV (2%). Heaped less flat moved by at most 0.11 eV (10% of its mean size), but for one case whose new search missed the lowest heap, by 2.0 eV.", "doubts": ["Some of these results are doubtful; see the notes after them."], "energies_eV": {"heaped less flat, for the whole cluster (positive if flat is lower)": {"r²SCAN+rVV10": -0.64, "PBEsol": -0.78, "rev-vdW-DF2": -0.75, "HSE06+D3(BJ)": -0.6}, "binding per atom, against lone adatoms": {"r²SCAN+rVV10": 1.85, "PBEsol": 2.62, "rev-vdW-DF2": 2.42, "HSE06+D3(BJ)": 1.7}, "binding of the last atom, against a lone adatom": {"r²SCAN+rVV10": 2.37, "PBEsol": 3.43, "rev-vdW-DF2": 3.22}, "energy per atom over the bulk metal": {"r²SCAN+rVV10": 2.19, "PBEsol": 2.08, "rev-vdW-DF2": 2.03}, "binding per atom, against free atoms": {"r²SCAN+rVV10": 2.68, "PBEsol": 3.75, "rev-vdW-DF2": 3.35, "HSE06+D3(BJ)": 2.37}, "binding against two clusters, of 4 and 2 atoms": {"r²SCAN+rVV10": 3.66, "PBEsol": 4.16, "rev-vdW-DF2": 3.76, "HSE06+D3(BJ)": 3.57}, "binding against two clusters, of 3 and 3 atoms": {"r²SCAN+rVV10": 2.99, "PBEsol": 3.09, "rev-vdW-DF2": 2.93}}, "agreement_on_the_sign": {"heaped less flat, for the whole cluster (positive if flat is lower)": "all 4 methods agree", "binding per atom, against lone adatoms": "all 4 methods agree"}, "structures_in_r²SCAN+rVV10": {"surface_cell_ang": [[12.5, 0.0], [6.25, 10.82]], "flat": {"shape": "planar", "raised_atoms": 0, "distances_between_neighbours_ang": [2.31, 2.51, 2.55, 2.56, 2.57, 2.59, 2.64, 2.67, 2.77], "each_atom's_nearest_in_the_slab_ang": ["N 2.17, B 2.41, B 2.44", "N 2.15, B 2.42, B 2.43", "N 2.17, B 2.40, B 2.49", "N 2.17, B 2.40", "N 2.21, B 2.41", "N 2.23, B 2.43"], "heights_over_the_clean_slab's_highest_atom_but_H_ang": [2.48, 2.56, 2.44, 2.32, 2.44, 2.41], "largest_move_of_a_slab_atom_but_H_ang": 0.61, "bader_charge_e": 2.48, "atoms'_Hirshfeld_moments_muB": [0.3, 0.3, -0.1, 0.1, -0.8, 2.2], "moment_of_the_cell_muB": 2.0, "highest_filled_and_lowest_empty_level_on_the_mesh_from_the_vacuum_eV": [-3.43, -2.81], "binding_within_the_cluster_lifted_off_and_frozen_eV": 10.18, "binding_of_that_frozen_cluster_to_the_slab_eV": 5.27, "distance_to_its_periodic_image_ang": 6.3, "atoms_from_its_middle_ang": ["Ti 2.09 1.02 0.03", "Ti -0.68 1.08 0.11", "Ti 0.68 -1.12 0.00", "Ti 3.22 -0.99 -0.12", "Ti -1.96 -1.08 0.00", "Ti -3.35 1.08 -0.03"], "nearest_slab_atoms_ang": ["N -0.64 1.21 -2.03", "N 3.15 -1.02 -2.29", "N 1.89 1.20 -2.12", "N 0.61 -1.03 -2.17", "N -1.90 -1.03 -2.21", "N -3.17 1.18 -2.24", "B 3.16 0.44 -2.05", "B 0.63 0.44 -1.83", "B -1.91 0.44 -1.87", "B 1.88 -1.76 -2.08", "B -0.63 -1.75 -2.24", "B -4.39 0.44 -2.47", "B 4.38 -1.74 -2.50", "B -3.14 -1.74 -2.45", "B -3.14 2.61 -2.46", "B 1.87 2.61 -2.38", "B -0.63 2.61 -2.35", "N 4.39 1.17 -2.40", "N 5.62 -1.01 -2.52", "N -4.38 -1.01 -2.50", "N 1.87 -3.20 -2.40"]}, "heaped": {"shape": "three-dimensional", "raised_atoms": 1, "distances_between_neighbours_ang": [2.33, 2.38, 2.46, 2.46, 2.48, 2.48, 2.72, 2.72, 2.76, 2.78, 3.19, 3.22], "each_atom's_nearest_in_the_slab_ang": ["N 2.18, B 2.45, B 2.50", "N 2.19, B 2.41, B 2.47", "N 2.24, B 2.46", "N 2.17, B 2.37, B 2.47", "N 2.28, B 2.49", "B 4.04"], "heights_over_the_clean_slab's_highest_atom_but_H_ang": [2.18, 2.48, 2.41, 2.45, 2.46, 4.47], "largest_move_of_a_slab_atom_but_H_ang": 0.51, "bader_charge_e": 1.94, "atoms'_Hirshfeld_moments_muB": [0.1, 0.0, 0.3, -0.4, -1.3, 1.4], "moment_of_the_cell_muB": 0.0, "highest_filled_and_lowest_empty_level_on_the_mesh_from_the_vacuum_eV": [-3.35, -2.8], "binding_within_the_cluster_lifted_off_and_frozen_eV": 12.37, "binding_of_that_frozen_cluster_to_the_slab_eV": 3.71, "distance_to_its_periodic_image_ang": 7.7, "atoms_from_its_middle_ang": ["Ti 0.02 -1.08 -0.56", "Ti -1.26 1.30 -0.26", "Ti -2.41 -0.72 -0.33", "Ti 1.22 1.34 -0.29", "Ti 2.43 -0.70 -0.28", "Ti 0.00 -0.14 1.73"], "nearest_slab_atoms_ang": ["N 1.26 1.49 -2.45", "N 0.01 -0.73 -2.71", "N -1.26 1.49 -2.45", "N -2.52 -0.73 -2.57", "N 2.52 -0.74 -2.55", "B 0.00 0.71 -2.23", "B -2.52 0.74 -2.31", "B 2.53 0.74 -2.30", "B -1.26 -1.45 -2.68", "B 1.26 -1.45 -2.74", "B -3.76 -1.45 -2.72", "B 3.77 -1.45 -2.70", "B 1.25 2.90 -2.71", "B -1.25 2.90 -2.69", "N 1.25 -2.89 -2.89", "N -1.25 -2.90 -2.86"]}}, "states_in_HSE06+D3(BJ)": {"flat": {"moment_of_the_cell_muB": 2.0, "highest_filled_and_lowest_empty_level_on_the_mesh_from_the_vacuum_eV": [-3.5, -2.59]}, "heaped": {"moment_of_the_cell_muB": 2.0, "highest_filled_and_lowest_empty_level_on_the_mesh_from_the_vacuum_eV": [-3.43, -2.53]}, "clean slab": {"band_edges_from_the_vacuum_on_a_3x3_mesh_through_Gamma_eV": [-6.57, -0.9]}, "D3's_part_of_heaped_less_flat_which_can_jump_with_coordination_eV": 0.11}, "lone_adatom": {"binding_against_the_free_atom_eV": {"r²SCAN+rVV10": 0.83, "PBEsol": 1.12, "rev-vdW-DF2": 0.93, "HSE06+D3(BJ)": 0.67}, "in_r²SCAN+rVV10": {"each_atom's_nearest_in_the_slab_ang": ["N 2.48, N 2.50, B 2.50, N 2.50, B 2.51, B 2.53"], "heights_over_the_clean_slab's_highest_atom_but_H_ang": [2.07], "largest_move_of_a_slab_atom_but_H_ang": 0.04, "bader_charge_e": 0.38, "atoms'_Hirshfeld_moments_muB": [3.2], "moment_of_the_cell_muB": 4.0, "highest_filled_and_lowest_empty_level_on_the_mesh_from_the_vacuum_eV": [-3.36, -1.95]}}, "free_atom's_unpaired_electrons": {"r²SCAN+rVV10": 4.0, "PBEsol": 4.0, "rev-vdW-DF2": 3.5, "HSE06+D3(BJ)": 2.0}, "bulk_metal_cohesive_energy_eV": {"r²SCAN+rVV10": 4.88, "PBEsol": 5.82, "rev-vdW-DF2": 5.38}, "clean_slab_in_r²SCAN+rVV10": {"band_edges_from_the_vacuum_on_a_3x3_mesh_through_Gamma_eV": [-6.04, -0.84]}, "other_runs": "Those of the lone adatom, the clean slab and the other references are in this pair's record of two atoms, and each smaller cluster's in its own.", "notes_on_the_results": {"doubts": ["The program questioned the state or energy of the flat cluster in HSE06+D3(BJ) (unconfirmed_state)."]}, "run_times": ["relaxations with a learned potential, and not DFT, 5 runs (56 atoms): 1 to 21 s each on one shared H100.", "search for a cluster's structures on the learned potential PET-MAD-S v1.6.0 (56 atoms): 480 s on 8 vCPUs (AMD EPYC).", "search for a cluster's structures on the learned potential PET-OMat-S v1.0.0 (56 atoms): 382 s on 8 vCPUs (AMD EPYC).", "r²SCAN+rVV10 points of a first look at a cluster, in the DFT code, 14 runs (56 atoms): 101 to 334 s each on 8 vCPUs (AMD EPYC, AMD EPYC 9755, Intel Xeon).", "r²SCAN+rVV10 points of a first look at a cluster (first steps chosen on PET-MAD-S v1.6.0, corrected to them), in the DFT code, 5 runs (56 atoms): 76 to 432 s each on 8 vCPUs (AMD EPYC, AMD EPYC 9755, Intel Xeon).", "r²SCAN+rVV10 points of a first look at a cluster (first steps chosen on PET-OMat-S v1.0.0, corrected to them), in the DFT code, 4 runs (56 atoms): 76 to 246 s each on 8 vCPUs (AMD EPYC, Intel Xeon).", "r²SCAN+rVV10 points that relax a cluster (first steps chosen on PET-OMat-S v1.0.0, corrected to them), in the DFT code, 2 runs (56 atoms): 131 to 221 s each on 8 vCPUs (AMD EPYC 9755, Intel Xeon).", "r²SCAN+rVV10 points that relax a cluster, in the DFT code, 4 runs (56 atoms): 178 to 573 s each on 8 vCPUs (AMD EPYC, Intel Xeon).", "r²SCAN+rVV10 points that relax a cluster (first steps chosen on PET-MAD-S v1.6.0, corrected to them), in the DFT code (56 atoms): 116 s on 8 vCPUs (AMD EPYC).", "r²SCAN+rVV10 points that relax a cluster, with the search for lower states (first steps chosen on PET-OMat-S v1.0.0, corrected to them), in the DFT code, 2 runs (56 atoms): 404 to 811 s each on 16 vCPUs (AMD EPYC, Intel Xeon).", "r²SCAN+rVV10 points that relax a cluster, with the search for lower states, in the DFT code, 2 runs (56 atoms): 343 to 419 s each on 16 vCPUs (Intel Xeon).", "PBEsol points that relax a cluster, with the search for lower states (first steps chosen on PET-OMat-S v1.0.0, corrected to them), in the DFT code (56 atoms): 82 s on 16 vCPUs (AMD EPYC).", "rev-vdW-DF2 points that relax a cluster, with the search for lower states (first steps chosen on PET-OMat-S v1.0.0, corrected to them), in the DFT code (56 atoms): 121 s on 16 vCPUs (AMD EPYC).", "HSE06+D3(BJ) single point of a cluster on its slab, with the search for lower states, in the DFT code, 2 runs (56 atoms): 2,024 to 8,412 s each on 32 vCPUs (AMD EPYC, AMD EPYC 9755).", "r²SCAN+rVV10 single points of a cluster lifted off its slab, with the search for lower states, in the DFT code, 2 runs (6 atoms): 1,110 to 1,706 s each on 8 vCPUs (Intel Xeon).", "PBEsol points that relax a cluster, with the search for lower states, in the DFT code (56 atoms): 791 s on 16 vCPUs (Intel Xeon).", "rev-vdW-DF2 points that relax a cluster, with the search for lower states, in the DFT code (56 atoms): 353 s on 16 vCPUs (Intel Xeon)."]}